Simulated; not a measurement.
{"material": "Cmc2₁ Ag₅SbS₄(010) on Pnma SrHfO₃(101)", "family": "junctions of semiconductors and insulators", "design": {"substrate": "SrHfO3", "film": "Ag5SbS4", "fit": 1}, "method": "One abrupt interface between two stoichiometric slabs in vacuum, at 0 K, with the film strained to the substrate. Indices are on the axes of each space group's standard setting. Each crystal was relaxed beforehand in r²SCAN+rVV10 in VASP. The learned potential PET-MAD ranked its faces and endings, and with D3 chose the arrangement, and but for magnetic metals and some other magnets set the film's thinning and inner displacements and each slab's far face, which DFT holds as they are. r²SCAN+rVV10 in our DFT code (PAW, 480 eV, dipole correction) relaxed up to 6 Å on each side of the interface, and the same atoms of each slab alone, for up to three pairs of endings. The values are those of the pair with the highest work of separation less the cost of its two cuts, which is the potential's less what the bare slabs gain in DFT. Band edges are those of the unstrained bulk crystals in HSE06, plus any spin–orbit shift from r²SCAN in VASP, lined up by the atoms' potentials in each slab's middle, and followed to the interface along any field there.", "check_against_measurements": {"summary": "The valence offsets were compared with published measurements on 103 pairs, whatever face was measured, and the conduction offsets on 40, many of them derived from measured gaps. They were 0.91 and 0.93 eV off (root mean square). Half of the valence offsets were within 0.38 eV, but 19 missed by over 1 eV, and the worst by 3.9 eV. Sorted afterwards, those with a face that is said to be made neutral by a partly filled plane, or with a warning of a field, did no better than predicting no change, and those with a gap of over 6 eV were about 1.2 eV off. The work and the dipole are unchecked. About a fifth of the library was added after this comparison: most of its magnets, ordered alloys and semimetals, every crystal of over 24 atoms, and those with Pr, Nd or a noble gas.", "properties": {"valence offset": {"bar": "missed, with a mean error in a change of 0.92 eV, against a bar of 0.35 and 1.76 for predicting no change", "least_change_taken_as_resolved": "0.95 eV"}, "conduction offset": {"bar": "missed, with a mean error in a change of 0.70 eV, against a bar of 0.35 and 1.42 for predicting no change", "least_change_taken_as_resolved": "0.95 eV"}}}, "warnings": ["Nothing tests how far the two crystals would react in time, or whether this interface could be grown. Other faces, endings or oxygen contents can give very different values."], "substrate": {"formula": "SrHfO3", "space_group": "Pnma", "lattice_lengths_A": [5.779, 8.146, 5.761], "face": "(101)", "cells_in_the_ending": 1, "outer_planes_before_relaxing": "Sr₄O₄, O₄ at 1.9 Å, Hf₄O₃ at 2.3 Å, O at 2.5 Å", "on_the_relaxed_bare_face": "each element's outermost atom lies at a depth of 0.0 Å for O, 0.1 Å for Sr and 2.0 Å for Hf", "hse06_gap_eV": 5.74, "r2scan_rvv10_gap_without_spin_orbit_coupling_eV": 4.77, "spin_orbit_coupling_included": true, "bare_ionisation_energy_eV": 5.26, "bare_electron_affinity_eV": -0.48}, "film": {"formula": "Ag5SbS4", "space_group": "Cmc2_1", "lattice_lengths_A": [7.787, 12.319, 8.581], "face": "(010)", "cells_in_the_ending": 1, "outer_planes_before_relaxing": "S₂, Sb at 0.8 Å, Ag₃ at 1.3 Å, Ag₂ at 2.1 Å", "on_the_relaxed_bare_face": "each element's outermost atom lies at a depth of 0.0 Å for S, 0.8 Å for Sb and 1.1 Å for Ag", "note": "The lattice lengths are the unstrained crystal's, and the bare levels the strained film's.", "hse06_gap_eV": 1.48, "r2scan_rvv10_gap_without_spin_orbit_coupling_eV": 1.01, "spin_orbit_coupling_included": true, "bare_ionisation_energy_eV": 6.33, "bare_electron_affinity_eV": 4.85}, "fit": "1 cell of Ag₅SbS₄(010) on 1 of SrHfO₃(101), with [100] along [010], in 66.5 Å² and 180 atoms; the film is strained by +4.6% and −4.9% in the plane and −0.1% along its normal", "values": {"valence_offset_eV": 1.81, "conduction_offset_eV": -2.45, "work_of_separation_J_per_m2": 0.56, "shortest_distance_across_A": 2.06, "interface_dipole_eV": 2.88, "alignment": "straddling (type I), with the lower conduction edge in Ag₅SbS₄ and the higher valence edge in Ag₅SbS₄"}, "standard_errors": {}, "definitions": {"valence_offset_eV": "The film's valence edge less the substrate's.", "conduction_offset_eV": "The film's conduction edge less the substrate's.", "work_of_separation_J_per_m2": "The energy to part the interface into two relaxed slabs, with the film still strained.", "shortest_distance_across_A": "The shortest distance between an atom of the substrate and one of the film.", "interface_dipole_eV": "How far joining raises the film's levels against the substrate's, from where a common vacuum level puts them."}, "search": ["the learned potential PET-MAD, with D3's dispersion, relaxed 32 placings of 2 pairs of endings, and has a work of separation of 0.62 J/m² for this one", "SrHfO₃ ends, before relaxing and in one cell of its face, in Sr₄O₄, O₄ at 1.9 Å, Hf₄O₃ at 2.3 Å, O at 2.5 Å", "Ag₅SbS₄ ends, before relaxing and in one cell of its face, in S₂, Sb at 0.8 Å, Ag₃ at 1.3 Å, Ag₂ at 2.1 Å"], "other_endings": ["in the same DFT with SrHfO₃ ending in O₄, Hf₄O₃ at 0.4 Å, O at 0.7 Å, Sr₄O₄ at 2.4 Å, which ranks 0.03 J/m² behind: valence offset +0.29 eV, conduction offset −3.97 eV, dipole −0.16 eV and work of separation 0.54 J/m², with a bare ionisation energy of 6.79 eV for SrHfO₃ and S–Hf nearest across (its joined cell's furthest atom, of Ag, moved 0.45 Å)"], "bonding": "shortest distance across 2.06 Å (Sb–O, the film's atom first); contacts within 1.17 times their covalent radii and 0.7 Å of both atoms' shortest: Sb–O 1.5 per nm² at 2.06 Å, S–Sr 3.0 per nm² at 2.89–2.90 Å", "structure": {"cell_A": [[8.146, 0.0, 0.0], [0.0, 8.16, 0.0], [0.0, 0.0, 60.48]], "symbols": "O O O O Hf Hf Hf Hf O O O O Sr Sr O O O O Sr Sr O O O O Hf Hf Hf Hf O O O O Sr Sr O O O O Sr Sr O O O O Hf Hf Hf Hf O O O O Sr Sr O O O O Sr Sr O O O O Hf Hf Hf Hf O O O O Sr Sr O O O O Sr Sr O O O O Hf Hf Hf Hf O O O O Sr Sr O O O O Sr Sr S S Sb Ag Ag Ag Ag Ag S S S S Ag Ag Ag Ag Ag Sb S S S S Sb Ag Ag Ag Ag Ag S S S S Ag Ag Ag Ag Ag Sb S S S S Sb Ag Ag Ag Ag Ag S S S S Ag Ag Ag Ag Ag Sb S S S S Sb Ag Ag Ag Ag Ag S S S S Ag Ag Ag Ag Ag Sb S S", "substrate_atoms": 100, "positions_from_the_learned_potential_A": [[6.11, 3.98, 7.52], [4.01, 6.06, 7.67], [0.07, 6.06, 7.67], [2.04, 0.07, 7.65], [8.09, 4.05, 7.87], [0.03, 8.07, 7.89], [4.04, 8.07, 7.89], [4.13, 4.05, 7.87], [6.11, 8.07, 8.08], [4.13, 1.98, 8.08], [8.1, 1.98, 8.09], [2.04, 3.95, 8.04], [2.04, 5.99, 9.61], [2.04, 1.95, 9.63], [4.38, 4.26, 9.81], [3.81, 7.83, 9.83], [0.27, 7.83, 9.83], [7.85, 4.26, 9.81], [6.11, 2.04, 9.72], [6.11, 6.18, 9.81], [6.11, 0.18, 11.5], [3.76, 1.99, 11.6], [0.31, 1.99, 11.61], [2.04, 4.39, 11.61], [8.14, 8.12, 11.87], [8.14, 4.02, 11.86], [4.08, 4.02, 11.86], [4.08, 8.12, 11.87], [6.11, 3.7, 12.08], [4.36, 6.07, 12.11], [7.85, 6.07, 12.11], [2.04, 7.89, 12.19], [2.04, 1.92, 13.77], [2.04, 5.96, 13.82], [4.36, 0.21, 13.89], [3.78, 3.78, 13.89], [0.29, 3.78, 13.89], [7.85, 0.21, 13.89], [6.11, 6.2, 13.97], [6.11, 2.08, 14.02], [6.11, 4.26, 15.6], [3.78, 6.08, 15.68], [0.29, 6.08, 15.68], [2.04, 0.3, 15.71], [0.0, 4.04, 15.93], [0.0, 8.12, 15.93], [4.07, 8.12, 15.93], [4.07, 4.04, 15.93], [6.11, 7.79, 16.16], [4.36, 2.0, 16.19], [7.85, 2.0, 16.19], [2.04, 3.82, 16.27], [2.04, 6.01, 17.85], [2.04, 1.89, 17.9], [4.36, 4.31, 17.97], [3.78, 7.87, 17.97], [0.29, 7.87, 17.97], [7.85, 4.31, 17.97], [6.11, 2.13, 18.05], [6.11, 6.17, 18.1], [6.11, 0.2, 19.68], [3.78, 2.01, 19.76], [0.29, 2.01, 19.76], [2.04, 4.39, 19.79], [0.0, 8.14, 20.01], [0.0, 4.06, 20.01], [4.07, 4.06, 20.01], [4.07, 8.14, 20.01], [6.11, 3.72, 20.24], [4.36, 6.1, 20.27], [7.85, 6.1, 20.27], [2.04, 7.91, 20.35], [2.04, 1.95, 21.95], [2.04, 5.98, 21.97], [4.37, 0.25, 22.03], [3.77, 3.81, 22.04], [0.31, 3.8, 22.03], [7.84, 0.26, 22.03], [6.1, 6.23, 22.14], [6.11, 2.11, 22.2], [6.11, 4.26, 23.71], [3.74, 6.11, 23.78], [0.34, 6.11, 23.78], [2.04, 0.34, 23.83], [0.02, 4.09, 24.13], [8.14, 8.13, 24.13], [4.08, 8.13, 24.15], [4.07, 4.1, 24.14], [6.11, 7.72, 24.27], [4.39, 2.03, 24.37], [7.84, 2.03, 24.36], [2.04, 3.8, 24.48], [2.01, 6.04, 26.0], [2.03, 1.7, 25.96], [4.46, 4.44, 26.1], [3.73, 7.91, 26.11], [0.31, 7.89, 26.11], [7.79, 4.42, 26.07], [6.11, 2.47, 26.11], [6.15, 6.2, 26.2], [1.68, 7.24, 52.96], [6.08, 7.25, 52.92], [7.96, 0.42, 52.18], [3.86, 7.94, 51.83], [1.28, 5.32, 51.51], [6.53, 5.32, 51.49], [2.31, 2.82, 50.4], [5.5, 2.81, 50.39], [3.89, 4.98, 50.5], [7.97, 3.65, 50.27], [7.98, 7.68, 49.83], [3.9, 1.02, 49.64], [5.34, 6.71, 49.25], [2.45, 6.71, 49.26], [6.55, 1.06, 48.45], [1.26, 1.07, 48.45], [3.9, 4.22, 48.06], [7.98, 4.6, 47.92], [6.1, 3.16, 47.17], [1.7, 3.16, 47.17], [5.78, 7.25, 46.73], [2.03, 7.25, 46.73], [3.9, 0.51, 46.0], [7.98, 0.0, 45.73], [5.35, 5.2, 45.36], [2.45, 5.21, 45.35], [6.47, 2.61, 44.66], [1.34, 2.6, 44.66], [7.97, 5.09, 44.32], [3.9, 3.62, 44.03], [3.9, 7.7, 43.72], [7.98, 1.01, 43.43], [1.34, 6.68, 43.08], [6.46, 6.69, 43.09], [2.46, 1.12, 42.39], [5.35, 1.13, 42.4], [7.98, 4.07, 42.02], [3.9, 4.6, 41.75], [2.03, 3.16, 41.02], [5.78, 3.16, 41.01], [1.7, 7.25, 40.58], [6.1, 7.25, 40.58], [7.97, 0.51, 39.84], [3.91, 0.0, 39.58], [1.28, 5.2, 39.2], [6.53, 5.21, 39.2], [2.4, 2.61, 38.51], [5.42, 2.6, 38.51], [3.9, 5.09, 38.17], [7.97, 3.62, 37.87], [7.98, 7.7, 37.57], [3.9, 1.01, 37.27], [5.41, 6.68, 36.93], [2.39, 6.69, 36.94], [6.53, 1.12, 36.24], [1.28, 1.13, 36.24], [3.9, 4.07, 35.87], [7.98, 4.6, 35.6], [6.1, 3.16, 34.86], [1.7, 3.16, 34.86], [5.78, 7.25, 34.43], [2.03, 7.25, 34.43], [3.89, 0.51, 33.69], [7.96, 0.12, 33.53], [5.18, 5.1, 33.26], [2.32, 5.15, 33.08], [6.67, 2.68, 32.4], [1.39, 2.47, 32.45], [7.92, 5.12, 31.96], [3.85, 3.67, 31.69], [3.88, 7.72, 31.31], [8.06, 0.93, 31.07], [1.39, 6.87, 31.06], [6.28, 6.85, 31.28], [2.43, 1.29, 30.06], [5.36, 1.23, 30.28], [0.4, 4.04, 29.89], [4.15, 4.56, 29.38], [2.25, 3.26, 28.51], [6.08, 3.17, 28.99]], "relaxed_positions_A": [[6.11, 3.98, 7.52], [4.01, 6.06, 7.67], [0.07, 6.06, 7.67], [2.04, 0.07, 7.65], [8.09, 4.05, 7.87], [0.03, 8.07, 7.89], [4.04, 8.07, 7.89], [4.13, 4.05, 7.87], [6.11, 8.07, 8.08], [4.13, 1.98, 8.08], [8.1, 1.98, 8.09], [2.04, 3.95, 8.04], [2.04, 5.99, 9.61], [2.04, 1.95, 9.63], [4.38, 4.26, 9.81], [3.81, 7.83, 9.83], [0.27, 7.83, 9.83], [7.85, 4.26, 9.81], [6.11, 2.04, 9.72], [6.11, 6.18, 9.81], [6.11, 0.18, 11.5], [3.76, 1.99, 11.6], [0.31, 1.99, 11.61], [2.04, 4.39, 11.61], [8.14, 8.12, 11.87], [8.14, 4.02, 11.86], [4.08, 4.02, 11.86], [4.08, 8.12, 11.87], [6.11, 3.7, 12.08], [4.36, 6.07, 12.11], [7.85, 6.07, 12.11], [2.04, 7.89, 12.19], [2.04, 1.92, 13.77], [2.04, 5.96, 13.82], [4.36, 0.21, 13.89], [3.78, 3.78, 13.89], [0.29, 3.78, 13.89], [7.85, 0.21, 13.89], [6.11, 6.2, 13.97], [6.11, 2.08, 14.02], [6.11, 4.26, 15.6], [3.78, 6.08, 15.68], [0.29, 6.08, 15.68], [2.04, 0.3, 15.71], [0.0, 4.04, 15.93], [0.0, 8.12, 15.93], [4.07, 8.12, 15.93], [4.07, 4.04, 15.93], [6.11, 7.79, 16.16], [4.36, 2.0, 16.19], [7.85, 2.0, 16.19], [2.04, 3.82, 16.27], [2.04, 6.01, 17.85], [2.04, 1.89, 17.9], [4.36, 4.31, 17.97], [3.78, 7.87, 17.97], [0.29, 7.87, 17.97], [7.85, 4.31, 17.97], [6.11, 2.13, 18.05], [6.11, 6.17, 18.1], [6.11, 0.2, 19.68], [3.78, 2.01, 19.76], [0.29, 2.01, 19.76], [2.04, 4.39, 19.79], [0.0, 8.14, 20.01], [0.0, 4.06, 20.01], [4.07, 4.06, 20.01], [4.07, 8.14, 20.01], [6.11, 3.72, 20.24], [4.36, 6.1, 20.27], [7.85, 6.1, 20.27], [2.04, 7.91, 20.35], [2.02, 1.92, 21.9], [2.04, 6.0, 21.95], [4.37, 0.24, 22.05], [3.78, 3.8, 22.1], [0.31, 3.81, 22.05], [7.84, 0.25, 22.03], [6.12, 6.22, 22.13], [6.12, 2.09, 22.17], [6.09, 4.26, 23.83], [3.76, 6.07, 23.87], [0.32, 6.1, 23.78], [2.04, 0.3, 23.79], [0.04, 4.08, 24.13], [8.16, 8.13, 24.08], [4.08, 8.11, 24.15], [4.05, 4.06, 24.09], [6.12, 7.78, 24.26], [4.36, 2.03, 24.43], [7.9, 2.03, 24.33], [2.07, 3.83, 24.55], [1.96, 6.05, 26.0], [2.03, 1.66, 25.95], [4.45, 4.38, 26.37], [3.7, 7.89, 26.1], [0.25, 7.89, 26.08], [7.81, 4.42, 26.06], [6.22, 2.34, 26.07], [6.27, 6.26, 26.16], [1.62, 7.21, 52.94], [6.02, 7.22, 52.9], [7.9, 0.39, 52.16], [3.8, 7.91, 51.82], [1.21, 5.28, 51.49], [6.47, 5.29, 51.47], [2.25, 2.78, 50.38], [5.44, 2.78, 50.37], [3.83, 4.95, 50.49], [7.91, 3.61, 50.25], [7.92, 7.65, 49.81], [3.84, 0.98, 49.62], [5.28, 6.67, 49.23], [2.39, 6.67, 49.24], [6.49, 1.02, 48.43], [1.2, 1.03, 48.44], [3.84, 4.18, 48.04], [7.92, 4.57, 47.9], [6.04, 3.13, 47.15], [1.64, 3.13, 47.15], [5.72, 7.21, 46.71], [1.97, 7.21, 46.72], [3.84, 0.48, 45.98], [7.92, -0.03, 45.71], [5.29, 5.17, 45.34], [2.39, 5.18, 45.33], [6.41, 2.57, 44.64], [1.28, 2.57, 44.64], [7.91, 5.06, 44.3], [3.84, 3.58, 44.01], [3.84, 7.67, 43.7], [7.91, 0.98, 43.41], [1.28, 6.65, 43.06], [6.4, 6.65, 43.07], [2.39, 1.09, 42.37], [5.29, 1.09, 42.38], [7.92, 4.04, 42.0], [3.84, 4.56, 41.73], [1.97, 3.13, 41.0], [5.72, 3.13, 41.0], [1.64, 7.21, 40.56], [6.04, 7.21, 40.56], [7.91, 0.48, 39.82], [3.84, -0.03, 39.56], [1.22, 5.17, 39.19], [6.47, 5.18, 39.18], [2.34, 2.57, 38.49], [5.35, 2.57, 38.49], [3.84, 5.06, 38.15], [7.91, 3.58, 37.86], [7.91, 7.67, 37.55], [3.84, 0.98, 37.26], [5.35, 6.65, 36.91], [2.33, 6.65, 36.92], [6.47, 1.09, 36.22], [1.22, 1.09, 36.22], [3.84, 4.04, 35.85], [7.92, 4.56, 35.58], [6.04, 3.13, 34.85], [1.64, 3.13, 34.84], [5.72, 7.21, 34.41], [1.97, 7.21, 34.41], [3.83, 0.5, 33.66], [7.91, 0.12, 33.52], [5.12, 5.1, 33.13], [2.35, 5.17, 32.99], [6.67, 2.81, 32.35], [1.49, 2.56, 32.34], [7.86, 5.21, 31.87], [3.8, 3.65, 31.59], [3.81, 7.72, 31.29], [8.03, 0.99, 31.11], [1.34, 6.93, 31.04], [6.22, 6.92, 31.21], [2.39, 1.35, 30.02], [5.2, 1.37, 30.37], [0.37, 4.07, 29.84], [4.24, 4.5, 28.42], [2.14, 3.22, 28.39], [6.12, 3.03, 28.88]], "largest_force_eV_per_A": 0.058}, "run_times": ["structure search with the learned potential PET-MAD and D3 (180 atoms): 300 s on 16 vCPUs (AMD EPYC).", "r²SCAN+rVV10 potentials and edges of a bulk crystal in our DFT code, 2 runs (20 atoms): 12 to 13 s each on 16 vCPUs (AMD EPYC).", "HSE06 band edges of a bulk crystal in our DFT code, 2 runs (20 atoms): 11 to 32 s each on 60 vCPUs (AMD EPYC).", "r²SCAN+rVV10 relaxation of a slab in our DFT code, 6 runs (80 to 180 atoms): 102 to 4,006 s each on 16 vCPUs (Intel Xeon).", "r²SCAN+rVV10 single point of a slab in our DFT code, 2 runs (180 atoms): 562 to 673 s each on 60 vCPUs (Intel Xeon).", "r²SCAN+rVV10 single point of a slab in our DFT code, 3 runs (80 to 100 atoms): 211 to 289 s each on 16 vCPUs (Intel Xeon)."]}